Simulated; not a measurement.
{"film": "amorphous In–Ga–Zn oxide (In:Ga:Zn = 1:3:2)", "defect": "one F in place of an O", "series": "F atoms in place of O in amorphous In–Ga–Zn oxide (In:Ga:Zn = 1:3:2), from site to site", "method": "Plane-wave PAW DFT in our DFT code, at the one k-point (¼, ¼, ¼) and at the film's own fixed lattice. r²SCAN found the structures, with the middle of a smooth cutoff at 330 eV in the searches and then at 540 eV. HSE06, DD-PBE0 and HISS are single points at those structures, at 510 eV. DD-PBE0 has 1/ε∞ = 0.294 of exact exchange, by the film's calculated ε∞, and HISS is a double range-separated hybrid. An even number of electrons was relaxed without spin, and then tested for a lower magnetic state in r²SCAN, but not in the hybrids. \"HSE06, relaxed\" is no single point, but has each structure converged again in HSE06. At each charge DFT relaxed starting structures about the site. Where a first round of those gave a form of the wanted sort, with an even number of electrons, a learned potential proposed more. The lowest form of that sort was taken, which needn't be the lowest in the cell. Where hops were searched, it then settled, step by step, into any lower minimum that it reaches with its charge kept, either over less than 0.2 eV or, if that minimum is no hop away, by a way no higher than its lowest hop. The film wasn't annealed about it. At +1 it's the ion F⁻ at the chosen O's site, or within 2.5 Å of it. At −1, r²SCAN searched for a form that traps two further electrons on metals, of which one lies within 4.2 Å of that site or of the ion. Where there is none, or the level (+1/−1) lies over the conduction edge, it's a shallow donor as far as this search shows, and any such trap is at most metastable. Its starts had the ion at or beside its site, so that form and level are for an ion that has had no time to diffuse away. Parting into a neutral vacancy and a distant ion is often lower, and is estimated apart, where both were calculated. That adds the vacancy's formation energy to that of the added ion that is its cell's lowest in r²SCAN, with no interaction or barrier. Charge 0 wasn't searched, since all three traps of one electron that we tested gave it to the band in a larger cell. A hop moves the defect by over 1.5 Å, or changes which anions are bonded to each other. It keeps its charge all the way, and in r²SCAN has a barrier back of at least 0.15 eV. Ways on which the charge leaves for a band weren't aimed at, and don't count. A move of under 2.5 Å counts only if the ion both loses a metal and gains one. Changing places with an O was hardly searched. A hop may only cross the void that it's in, and leaving that can take several times as much, so the lowest doesn't show how mobile it is. Its hops were aimed at places between the film's atoms. Most leave its own site vacant, though an O may move in. Those by way of a second vacancy, which may be far lower, weren't searched. A hop's barrier is r²SCAN's highest saddle over the start, with no zero-point energy or correction for images. Where it has several, those within 0.1 eV of that one were tested too, and some lower ones, as where its prefactor is large. Its rate adds the waiting time over any of them that lengthens the wait by a quarter or more in some method. An untested one may still be the slowest. A rate is along that one way, and counts no time in any minimum but the start. A hop's end may fall further. A single hop may be undone, so these aren't the activation energies of diffusion. Climbing-image nudged elastic bands (NEBs) ran towards the likeliest neighbouring minima. A saddle was sought at each hump, and any that converged was relaxed down both sides, until saddles, or NEBs with no hump, joined the two ends, or a few rounds had run. The lowest hops found are given, with each sort of end in turn. Rates are from harmonic transition-state theory with quantum modes and no thermal expansion, times Skodje and Truhlar's tunnelling factor for a parabolic barrier. A prefactor is one saddle's rate divided by exp(−barrier/kT), so it includes the zero-point energy, which the barrier leaves out. Every method's rate has r²SCAN's prefactor, in which any other mode within 15 cm⁻¹ of zero counts as 15. The modes are the whole cell's, at the lower cutoff. Structures and charges are r²SCAN's. A way that was still unjoined after a few rounds of NEBs was dropped, unless those put it under every joined hop, in which case more were run. In, Ga and Zn count as bonded to O, F or N within 2.65, 2.35 and 2.5 Å, and to Cl within 0.35 more. Two anions are bonded within 2.1 Å, or 2.3 with Cl. A metal's count of O leaves out an added O₂. Its bond to O is broken or made if it passes that length by 0.15 Å on both sides.", "film's_making": "The film is modelled by 8 cubic, periodic and stoichiometric cells of 168 atoms, with no surface and no hydrogen of their own. A learned potential cooled each from a melt, at 10 K/ps from 1,900 to 700 K, at no pressure. r²SCAN relaxed the cells to zero pressure, though a cube keeps a shear stress of about 1 GPa, and aged them: it put a vacancy (neutral, and +2) or a proton at each O, or a hydride beside each metal atom, relaxed, undid that and relaxed again, and kept any form that was over 0.04 eV lower with no O–O or metal–metal bond. A wider search can still find lower ones. A sputtered or ALD film isn't made so, and its structure may differ.", "known_errors": "At 14 sites of seven such defects in two compositions, r²SCAN's search was repeated with about twice the starts and paths. Two, of F and Cl in an O's place, found lower starts and hadn't ended. Of the others' 14 lowest barriers, eight stayed within 0.05 eV, and six fell, by 3 to 23%, so a lower hop is often missed. Converged again in cells four times as large, in r²SCAN at the lower cutoff, 13 barriers moved by 0.06 eV (root mean square; 4% of their mean), and one of them by about 20%. Another, which moves 26 atoms, didn't converge there. At the same structures, 94 r²SCAN barriers, none of them O₂'s, differed in VASP by 0.05 eV (root mean square; 4% of their mean), and the oxide ion's by 9%. Against the RPA at the same structures, 131 barriers of F, Cl, N₂ and the oxide ion differed by 8% in r²SCAN, 4% in HSE06, 5% in DD-PBE0 and 14% in HISS (root mean squares, over their mean of 1.3 eV). These defects' prefactors weren't tested, and nor was the harmonic approximation.", "lab_check": "We know of no measured barrier or rate that is surely this defect's, so these values are unchecked.", "cell": {"atoms": "In12 Ga36 Zn24 O96", "side_Å": 12.93, "film's_density_g/cm³": 5.48}, "site": "cell 7, site 80 (In2Ga), an O that was chosen at random, apart from its cell's others", "charges": [{"charge": "+1", "start": {"it_is": "a fluoride ion", "its_anions": [{"atom": "F", "its_metals_(and_how_many_O_each_has)": "In at 2.10 Å (5 O), In at 2.12 Å (4 O)", "Bader_charge_e": -0.78}]}, "search": "18 relaxations at neighbouring places, 9 NEBs and 9 saddles, some of which may be the same", "hops": [{"hop": "F moves to another place", "its_move_Å": 3.63, "its_metals": {"kept": "none", "lost": "In2", "gained": "GaZn"}, "from_its_site_at_the_start_and_the_end_Å": [0.2, 3.6], "an_O_ends_within_1_Å_of_where_it_was": false, "saddles_on_the_way": 1, "film's_change": {"furthest_move": "F by 3.63 Å", "move_over_0.5_Å": "1 F, 1 O and 1 In", "bonds_broken": "1 Zn–O", "bonds_made": "1 In–O and 2 Zn–O"}, "saddle": {"its_unstable_mode_moves_most": "F", "its_anions": [{"atom": "F", "its_metals_(and_how_many_O_each_has)": "Zn at 1.95 Å (3 O), Ga at 2.28 Å (4 O), In at 2.38 Å (4 O)", "Bader_charge_e": -0.78}], "atoms_within_3.5_Å_of_the_moving_F_xyz": "F 0.00 0.00 0.00; Zn -1.29 0.81 1.21; Ga 1.90 1.15 -0.53; In -1.12 0.80 -1.94; O 2.31 -0.67 -0.77; O 0.37 2.15 -1.27; O -2.49 0.88 -0.42; O -0.38 -2.14 1.91; O 0.49 0.22 -3.13; O -0.86 2.67 1.64; O -2.43 -0.27 2.28", "imaginary_wavenumber_cm⁻¹": 118}, "end": {"it_is": "a fluoride ion", "its_anions": [{"atom": "F", "its_metals_(and_how_many_O_each_has)": "Ga at 1.90 Å (4 O), Zn at 1.93 Å (3 O)", "Bader_charge_e": -0.77}]}, "end_over_the_start_eV": {"r²SCAN": 1.59, "HSE06": 1.63, "DD-PBE0": 1.64, "HISS": 1.72, "HSE06, relaxed": 1.63}, "barrier_eV": {"r²SCAN": 2.06, "HSE06": 2.08, "DD-PBE0": 2.1, "HISS": 2.2, "HSE06, relaxed": 2.08}, "barrier's_range_across_methods": {"eV": 0.14, "percent_of_their_mean": 7}, "zero-point_change_eV": -0.01, "rates": {"100 °C": {"prefactor_THz": 5.2, "log10_of_the_rate_per_second": {"r²SCAN": -15.1, "HSE06": -15.4, "DD-PBE0": -15.7, "HISS": -16.9, "HSE06, relaxed": -15.4}, "range_in_decades": 1.8}, "250 °C": {"prefactor_THz": 5.0, "log10_of_the_rate_per_second": {"r²SCAN": -7.1, "HSE06": -7.3, "DD-PBE0": -7.6, "HISS": -8.5, "HSE06, relaxed": -7.3}, "range_in_decades": 1.3}, "400 °C": {"prefactor_THz": 4.9, "log10_of_the_rate_per_second": {"r²SCAN": -2.7, "HSE06": -2.9, "DD-PBE0": -3.0, "HISS": -3.7, "HSE06, relaxed": -2.9}, "range_in_decades": 1.0}}}], "barriers_of_the_other_hops_that_were_found,_in_r²SCAN_at_the_lower_cutoff_eV": [2.65, 2.74, 3.51]}], "note_on_the_runs": "A run of rough relaxations has up to four, with the time of all and the steps of the longest.", "run_times": ["rough r²SCAN relaxations of a search, in our DFT code, 5 runs (168 atoms): 686 to 1,384 s each on 4 vCPUs (AMD EPYC, AMD EPYC 9755, Intel Xeon).", "rough r²SCAN bands, with their saddles and descents, in our DFT code, 9 runs (168 atoms): 1,026 to 4,009 s each on 4 vCPUs (AMD EPYC, Intel Xeon).", "r²SCAN saddle search and single point, in our DFT code (168 atoms): 837 s on 8 vCPUs (Intel Xeon).", "single points in HSE06, DD-PBE0, HISS, with the search for lower states, in our DFT code, 2 runs (168 atoms): 42 to 44 s each on one H100.", "HSE06 saddle search and single point, in our DFT code (168 atoms): 37 s on one H100.", "r²SCAN relaxation and single point, in our DFT code (168 atoms): 254 s on 8 vCPUs (AMD EPYC 9755).", "HSE06 relaxation and single point, in our DFT code (168 atoms): 24 s on one H100.", "the whole cell's rough r²SCAN force constants, by finite differences, in our DFT code, 2 runs (168 atoms): 218 to 315 s each on one H100."]}